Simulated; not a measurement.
{"reaction": "WCl6 + CH3CH2OH → W(CH3CH2O)Cl5 + HCl", "what": "Protolysis in the gas: the CH3CH2O of CH3CH2OH takes the place of Cl on W, and that leaves with its H.", "about": "One reaction of two uncharged molecules in the gas. The first is a precursor for atomic layer or chemical vapour deposition, a fragment of one or the product of its earlier exchanges, and the other a co-reactant, etchant, by-product or radical that it may meet. Such reactions run where doses overlap, and are only analogues of those on a surface. The reaction was listed by rule, so the same pair may react faster in another way, and its molecules may never have been made. Each is taken as a monomer, though some, such as BH3 and many of Al's, dimerise. Formulas show which atoms are joined, and no multiple bonds.", "method": {"program": "PySCF 2.15.1, in Gaussian basis sets with density fitting. Elements beyond Kr have scalar-relativistic core potentials, and lighter ones no relativity.", "search": "The learned potential OrbMol-v2 searched each molecule's shapes, conformers and spins. It sought the path from random guesses with the bonds half made, and by drawing the free molecules together, and followed each saddle down on both sides. Isomers of one complex are taken to interconvert freely.", "structures": "The lowest few forms of each molecule and the lowest path's saddles were relaxed in ωB97X-D3(BJ), in def2-TZVP with def2-SVP on C and H. So were that path's intermediates, and the reactants' complex and the deepest one where the potential binds them by over 34 kJ/mol, in one whole spin. That functional also gave the harmonic vibrations (by finite differences), the dipoles, the Mayer bond orders and the Hirshfeld charges, whose free atoms are spherical, spin-restricted Hartree–Fock ones. A structure that is marked as repeated is ωB97X-V's instead, as are its vibrations.", "energies": "Single points on those structures in def2-TZVPD, with no counterpoise correction. ωB97M-V is the main method, and each molecule has the spin that is lowest in it. Open shells are unrestricted, and so is a singlet saddle, pair's complex or molecule with a partly filled d shell, where ωB97X-D3(BJ) finds that lower. Those states were tested for stability only in that functional, from which the others start. The d⁰ molecules of Cr, Ru and Os were tested too, unless a doubt says otherwise, but are taken as open shells only where all four functionals prefer that by 8 kJ/mol or more, since exact exchange favours it. Other singlet molecules are restricted and untested. r²SCAN has no exact exchange, and usually puts barriers too low. Spin–orbit coupling is left out, but for the levels of free O, OH and halogen atoms, which are from separate first-order PBE0 runs in our DFT code.", "CCSD(T)": "On restricted Hartree–Fock orbitals with a frozen core, in def2-TZVPP, plus MP2's change on going to def2-QZVPP. It isn't extrapolated to a complete basis. Transition metals' outer s and p shells, and the d shells of Ga to Br and In to I, are correlated in these valence bases with no counterpoise correction, which overbinds their saddles and complexes (by up to 26 kJ/mol, or 39%, in a few tests in MP2).", "thermal_terms": "Ideal gases at 1 bar, of rigid rotors with unscaled harmonic vibrations, each in one conformer. The entropy of modes under about 100 cm⁻¹ is damped by Grimme's formula. All the methods share these terms.", "rates": "Transition-state theory from the free reactants over each saddle, with Eckart's tunnelling. That is in series with their meeting, as hard spheres 5 Å across, and with the products' parting, by detailed balance with such a meeting (or for a single product, with its falling apart at kT/h). They're forward rates, in the limit of high pressure, with any complex in a steady state. An error of 10 kJ/mol changes one eightfold at 300 °C. The shared entropies' error can be tenfold too, and isn't in the spread."}, "known_errors": ["Against measurements on small molecules, ωB97M-V missed three of our five marks. Its reaction enthalpies are off by 7 kJ/mol on average (8%) in 27 cases with no transition metal, which passed, and by 20 (24%) in 14 with one, which missed. Its 16 rates of abstraction are off threefold on average, which passed. Its 12 other rates are off twentyfold, and their changes between like cases by 106%, which missed. The worst are its only two of transition metals: Ti(NMe2)4 with NH3 is ten million times too slow, for no known reason, and Fe(CO)4 with H2, which changes spin, 20,000 times too fast. Its 20 activation energies are off by 7 kJ/mol (42%), which missed. In that order CCSD(T), which lacks that Ti case, is off by 6%, 16%, elevenfold, eightfold and 21%. Four more cases have no calculated rate. Nearly all the rates are of silanes and germanes, and none is of Mo, W, Ru, Rh or Ir, nor of an exchange between centres, a silylation, an addition to an oxo or a transfer of O.", "In 47 random cases with a rate, most of them small, a separate search from other random starts gave one over ten times higher in 1 (2%), by 300,000 times, and over ten times lower in 2.", "DFT refines only the potential's lowest saddle for a stage, unless that fails. "], "molecules": {"WCl6": {"spin": "singlet", "reacting_bonds": ["W–Cl 2.27 Å, order 1.17"], "charges_e": ["W +0.57"], "dipole_D": 0.01, "symmetry_number": 24}, "CH3CH2OH": {"spin": "singlet", "reacting_bonds": ["H–O 0.96 Å, order 0.98"], "dipole_D": 1.66, "symmetry_number": 1}, "W(CH3CH2O)Cl5": {"spin": "singlet", "reacting_bonds": ["W–O 1.80 Å, order 1.33"], "charges_e": ["W +0.62"], "dipole_D": 4.67, "symmetry_number": 1}, "HCl": {"spin": "singlet", "reacting_bonds": ["H–Cl 1.28 Å, order 0.99"], "dipole_D": 1.26, "symmetry_number": 1}}, "reaction_enthalpy_at_298_K_kJ_mol": {"ωB97M-V": -71.4, "PW6B95-D3(BJ)": -59.6, "PBE0-D3(BJ)": -58.9, "r²SCAN-D4": -62.4, "CCSD(T)": -74.5, "range": "15.6 kJ/mol, 24% of their mean size", "signs": "agree"}, "of_which_zero_point_kJ_mol": -9.4, "reaction_entropy_at_298_K_J_mol_K": -6.1, "ωB97M-V_reaction_free_energy_at_1_bar_kJ_mol": {"100 °C": -68.6, "200 °C": -67.4, "300 °C": -66.3, "400 °C": -65.1}, "paths": [{"whole_spin": "singlet", "tries": 160, "path": "The lowest found. A lower one may exist.", "stages": [{"repeated": "So it was repeated in ωB97X-V, which gave any structure and vibrations here. ", "saddle_between": "the reactants' complex and the products' complex, by descents on the potential, whose saddle is like this one", "imaginary_mode_cm-1": "751i", "enthalpy_over_the_free_reactants_at_298_K_kJ_mol": {"ωB97M-V": 56.2, "PW6B95-D3(BJ)": 65.9, "PBE0-D3(BJ)": 62.4, "r²SCAN-D4": 54.3, "range": "11.6 kJ/mol, 19% of their mean size", "signs": "agree"}, "of_which_zero_point_kJ_mol": -8.8, "entropy_at_298_K_J_mol_K": -157.0, "parting": ["W–Cl 3.04 Å, order 0.43", "H–O 1.19 Å, order 0.41"], "forming": ["W–O 2.03 Å, order 0.74", "H–Cl 1.53 Å, order 0.54"], "charge_on_the_first_reactants_atoms_e": -0.11, "structure_Å": "W 0.00 0.00 0.00; Cl -1.94 0.11 -1.17; Cl -0.35 2.16 0.71; Cl 0.06 -2.31 0.31; Cl 0.92 1.86 -2.22; Cl 2.16 0.25 0.58; Cl -1.03 -0.32 2.04; C 0.80 -1.46 -4.05; H 0.54 -2.30 -4.72; H 1.89 -1.31 -4.09; H 0.30 -0.56 -4.43; C 0.34 -1.80 -2.64; H -0.75 -1.92 -2.58; H 0.82 -2.71 -2.26; O 0.72 -0.72 -1.76; H 0.93 0.34 -2.26"}]}], "rates": {"°C": [100, 200, 300, 400], "log10_rate_constant_cm3_per_molecule_and_s": {"ωB97M-V": [-22.4, -20.7, -19.5, -18.6], "PW6B95-D3(BJ)": [-23.7, -21.7, -20.4, -19.4], "PBE0-D3(BJ)": [-23.2, -21.3, -20.0, -19.1], "r²SCAN-D4": [-22.1, -20.4, -19.3, -18.5], "range": [1.6, 1.3, 1.1, 0.9]}, "ωB97M-V_log10_chance_per_collision": [-12.9, -11.2, -10.1, -9.3], "ωB97M-V_limited_at_300_°C_by": "a saddle", "ωB97M-V_tunnelling_factor_at_the_highest_saddle": [1.5, 1.3, 1.2, 1.1]}, "doubts": ["Some of these results are doubtful; see the notes after them."], "notes_on_the_results": {"doubts": ["On the potential the singlet saddle's descent towards the reactants stops in a strained form, about 20 kJ/mol over them. The way between the two wasn't sought, so the barrier may be higher."]}, "run_times": ["search over shapes, conformers and spins, with the learned potential OrbMol-v2, 4 runs (2 to 14 atoms): 10 to 72 s each on 4 vCPUs (AMD EPYC, Intel Xeon).", "ωB97X-D3(BJ) relaxations and vibrations, and single points in four functionals, in PySCF (7 atoms): 543 s on 8 vCPUs (AMD EPYC).", "ωB97X-D3(BJ) relaxations and vibrations, and single points in four functionals, in PySCF, 2 runs (2 to 9 atoms): 8 to 112 s each on 4 vCPUs (AMD EPYC, Intel Xeon).", "ωB97X-D3(BJ) relaxations and vibrations, and single points in four functionals, in PySCF (14 atoms): 1,745 s on 16 vCPUs (AMD EPYC).", "search for a reaction's path, with the learned potential OrbMol-v2, 2 runs (16 atoms): 400 to 522 s each on 16 vCPUs (AMD EPYC).", "ωB97X-D3(BJ) saddle search and vibrations, and single points in four functionals, in PySCF (16 atoms): 3,636 s on 16 vCPUs (AMD EPYC).", "ωB97X-V saddle search and vibrations, and single points in four functionals, in PySCF (16 atoms): 1,868 s on 32 vCPUs (Intel Xeon).", "CCSD(T) in a triple-zeta basis, and MP2 in that and a quadruple-zeta one, in PySCF (7 atoms): 1,409 s on 16 vCPUs (AMD EPYC).", "CCSD(T) in a triple-zeta basis, and MP2 in that and a quadruple-zeta one, in PySCF, 2 runs (2 to 9 atoms): 4 to 73 s each on 4 vCPUs (AMD EPYC, Intel Xeon).", "CCSD(T) in a triple-zeta basis, and MP2 in that and a quadruple-zeta one, in PySCF (14 atoms): 5,887 s on 32 vCPUs (Intel Xeon)."]}